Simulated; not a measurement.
{"series": "Competing phases: perovskite BaTiO₃ with 2 M for Ba and 2 Nb for Ti in 8 formula units, with its cations in a quasi-random order, stress-free", "what_changes": "M", "about": "These values are gathered from the members' own records, and the series may have further members that aren't given here. A pair of members is compared in the methods that have both. The methods disagree on it if two put it in opposite orders, each by more than any stated margin, and it's otherwise too close to tell if one is within that margin. Signs are counted likewise. A percentage is null where the mean size is within the margin. Agreement between methods doesn't show that they're right.", "quantities": [{"quantity": "its energy over the compounds into which it could split, in meV per formula unit", "methods_and_checks": ["DFT in VASP at 0 K, in small ordered cells, from structures that the learned potential PET-MAD proposed. Each functional has its own relaxations, but for HSE06, which is on the r²SCAN+rVV10 structures. For such cells it has no check against measurements. A doped cell is one arrangement in one shape of cell, either of which can decide the sign of a change."], "members": [{"member": "K", "note": "As the cell repeats, its added K and Nb atoms form endless rows of sites under 4 Å apart.", "r²SCAN+rVV10": 40.9, "PBEsol": 32.7, "LDA": 39.0, "HSE06": 35.6}, {"member": "Na", "note": "As the cell repeats, its added Na and Nb atoms form endless rows of sites under 4 Å apart.", "r²SCAN+rVV10": 87.2, "PBEsol": 55.7, "LDA": 72.9, "HSE06": 60.7}], "agreement": {"margin": 1.5, "all methods": {"on_each_member's_sign": {"agree": 2, "disagree": 0}, "on_each_pair's_order": {"agree": 1, "disagree": 0}}, "PBEsol against r²SCAN+rVV10": {"on_each_member's_sign": {"agree": 2, "disagree": 0}, "on_each_pair's_order": {"agree": 1, "disagree": 0}, "mean_difference": -19.8, "mean_absolute_difference_as_percent_of_the_mean_size": 31.0, "mean_absolute_difference_in_changes_between_members_as_percent_of_their_mean_size": 50.3}, "LDA against r²SCAN+rVV10": {"on_each_member's_sign": {"agree": 2, "disagree": 0}, "on_each_pair's_order": {"agree": 1, "disagree": 0}, "mean_difference": -8.1, "mean_absolute_difference_as_percent_of_the_mean_size": 12.6, "mean_absolute_difference_in_changes_between_members_as_percent_of_their_mean_size": 26.8}, "HSE06 against r²SCAN+rVV10": {"on_each_member's_sign": {"agree": 2, "disagree": 0}, "on_each_pair's_order": {"agree": 1, "disagree": 0}, "mean_difference": -15.9, "mean_absolute_difference_as_percent_of_the_mean_size": 24.8, "mean_absolute_difference_in_changes_between_members_as_percent_of_their_mean_size": 45.8}}}]}